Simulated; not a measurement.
{"reaction": "RuH2(PF3)3 + N2O → RuH2(O)(PF3)3 + N2", "what": "Oxidation in the gas: N2O gives its O to the metal.", "about": "One reaction of two uncharged molecules in the gas. The first is a precursor for atomic layer or chemical vapour deposition, a fragment of one or the product of its earlier exchanges, and the other a co-reactant, etchant, by-product or radical that it may meet. Such reactions run where doses overlap, and are only analogues of those on a surface. The reaction was listed by rule, so the same pair may react faster in another way, and its molecules may never have been made. Each is taken as a monomer, though some, such as BH3 and many of Al's, dimerise. Formulas show which atoms are joined, and no multiple bonds.", "method": {"program": "PySCF 2.15.1, in Gaussian basis sets with density fitting. Elements beyond Kr have scalar-relativistic core potentials, and lighter ones no relativity.", "search": "The learned potential OrbMol-v2 searched each molecule's shapes, conformers and spins. It sought the path from random guesses with the bonds half made, and by drawing the free molecules together, and followed each saddle down on both sides. Isomers of one complex are taken to interconvert freely.", "structures": "The lowest few forms of each molecule and the lowest path's saddles were relaxed in ωB97X-D3(BJ), in def2-TZVP with def2-SVP on C and H. So were that path's intermediates, and the reactants' complex and the deepest one where the potential binds them by over 34 kJ/mol, in one whole spin. That functional also gave the harmonic vibrations (by finite differences), the dipoles, the Mayer bond orders and the Hirshfeld charges, whose free atoms are spherical, spin-restricted Hartree–Fock ones.", "energies": "Single points on those structures in def2-TZVPD, with no counterpoise correction. ωB97M-V is the main method, and each molecule has the spin that is lowest in it. Open shells are unrestricted, and so is a singlet saddle, pair's complex or molecule with a partly filled d shell, where ωB97X-D3(BJ) finds that lower. Those states were tested for stability only in that functional, from which the others start. The d⁰ molecules of Cr, Ru and Os were tested too, unless a doubt says otherwise, but are taken as open shells only where all four functionals prefer that by 8 kJ/mol or more, since exact exchange favours it. Other singlet molecules are restricted and untested. r²SCAN has no exact exchange, and usually puts barriers too low. Spin–orbit coupling is left out, but for the levels of free O, OH and halogen atoms, which are from separate first-order PBE0 runs in our DFT code.", "thermal_terms": "Ideal gases at 1 bar, of rigid rotors with unscaled harmonic vibrations, each in one conformer. The entropy of modes under about 100 cm⁻¹ is damped by Grimme's formula. All the methods share these terms.", "rates": "Transition-state theory from the free reactants over each saddle, with Eckart's tunnelling. That is in series with their meeting, as hard spheres 5 Å across, and with the products' parting, by detailed balance with such a meeting (or for a single product, with its falling apart at kT/h). They're forward rates, in the limit of high pressure, with any complex in a steady state. An error of 10 kJ/mol changes one eightfold at 300 °C. The shared entropies' error can be tenfold too, and isn't in the spread."}, "known_errors": ["Against measurements on small molecules, ωB97M-V missed three of our five marks. Its reaction enthalpies are off by 7 kJ/mol on average (8%) in 27 cases with no transition metal, which passed, and by 20 (24%) in 14 with one, which missed. Its 16 rates of abstraction are off threefold on average, which passed. Its 12 other rates are off twentyfold, and their changes between like cases by 106%, which missed. The worst are its only two of transition metals: Ti(NMe2)4 with NH3 is ten million times too slow, for no known reason, and Fe(CO)4 with H2, which changes spin, 20,000 times too fast. Its 20 activation energies are off by 7 kJ/mol (42%), which missed. In that order CCSD(T), which lacks that Ti case, is off by 6%, 16%, elevenfold, eightfold and 21%. Four more cases have no calculated rate. Nearly all the rates are of silanes and germanes, and none is of Mo, W, Ru, Rh or Ir, nor of an exchange between centres, a silylation, an addition to an oxo or a transfer of O.", "In 47 random cases with a rate, most of them small, a separate search from other random starts gave one over ten times higher in 1 (2%), by 300,000 times, and over ten times lower in 2.", "DFT refines only the potential's lowest saddle for a stage, unless that fails. "], "caution": "Some of these results are doubtful; see the notes after them.", "molecules": {"RuH2(PF3)3": {"spin": "singlet", "charges_e": ["Ru +0.06"], "dipole_D": 1.02, "symmetry_number": 1}, "N2O": {"spin": "singlet", "reacting_bonds": ["N–O 1.18 Å, order 1.74"], "charges_e": ["N +0.22"], "dipole_D": 0.16, "symmetry_number": 1}, "RuH2(O)(PF3)3": {"spin": "triplet", "reacting_bonds": ["Ru–O 1.85 Å, order 1.34"], "charges_e": ["Ru +0.11"], "dipole_D": 1.31, "symmetry_number": 1}, "N2": {"spin": "singlet", "dipole_D": 0.0, "symmetry_number": 2}}, "reaction_enthalpy_at_298_K_kJ_mol": {"ωB97M-V": -60.0, "PW6B95-D3(BJ)": -38.8, "PBE0-D3(BJ)": -27.1, "r²SCAN-D4": -49.7, "range": "32.9 kJ/mol, 75% of their mean size", "signs": "agree"}, "of_which_zero_point_kJ_mol": -11.3, "reaction_entropy_at_298_K_J_mol_K": 8.5, "ωB97M-V_reaction_free_energy_at_1_bar_kJ_mol": {"100 °C": -63.1, "200 °C": -64.1, "300 °C": -65.1, "400 °C": -66.3}, "paths": [{"whole_spin": "singlet", "tries": 528, "path": "The lowest found. A lower one may exist.", "stages": [{"saddle_between": "the reactants' complex and the products' complex, by descents on the potential, whose saddle is like this one", "imaginary_mode_cm-1": "739i", "enthalpy_over_the_free_reactants_at_298_K_kJ_mol": {"ωB97M-V": 115.6, "PW6B95-D3(BJ)": 133.7, "PBE0-D3(BJ)": 142.8, "r²SCAN-D4": 109.6, "range": "33.2 kJ/mol, 26% of their mean size", "signs": "agree"}, "of_which_zero_point_kJ_mol": -8.8, "entropy_at_298_K_J_mol_K": -131.7, "parting": ["N–O 1.66 Å, order 0.49"], "forming": ["Ru–O 2.00 Å, order 0.77"], "charge_on_the_first_reactants_atoms_e": 0.02, "structure_Å": "Ru 0.00 0.00 0.00; F -0.30 -3.18 0.49; P -0.83 -1.80 0.98; F -2.35 -2.06 0.84; F -0.72 -2.04 2.52; F 0.61 2.63 1.82; P 0.70 1.07 1.82; F -0.09 0.81 3.14; F 2.14 0.93 2.38; F -1.10 2.08 -2.22; P 0.19 1.63 -1.48; F 0.72 3.05 -1.10; F 1.10 1.37 -2.72; H -0.94 -0.59 -1.21; H -1.36 0.74 0.45; N 3.01 -2.36 -2.09; N 2.33 -1.76 -1.47; O 1.84 -0.73 -0.27"}], "lowest_complexes_found": [{"what": "the reactants' complex", "enthalpy_over_the_free_reactants_at_298_K_kJ_mol": {"ωB97M-V": -74.1, "PW6B95-D3(BJ)": -69.3, "PBE0-D3(BJ)": -75.7, "r²SCAN-D4": -82.6, "range": "13.3 kJ/mol, 18% of their mean size", "signs": "agree"}, "entropy_at_298_K_J_mol_K": -155.8, "parting": ["N–O 1.18 Å, order 1.87"], "forming": ["Ru–O 4.43 Å, order 0.00"], "other_bonds_between_the_two": ["Ru–N 2.14 Å, order 0.17"], "charge_on_the_first_reactants_atoms_e": -0.09}]}, {"whole_spin": "triplet", "tries": 746, "path": "The lowest that one search found. A lower one may exist.", "another_search": "Those tries were in two searches, and the other's path is 3.5 powers of ten slower at 300 °C in ωB97M-V.", "stages": [{"saddle_between": "the reactants' complex and an intermediate with both the old and the new bonds, by descents on the potential, whose saddle is like this one", "imaginary_mode_cm-1": "197i", "enthalpy_over_the_free_reactants_at_298_K_kJ_mol": {"ωB97M-V": 172.9, "PW6B95-D3(BJ)": 184.3, "PBE0-D3(BJ)": 178.4, "r²SCAN-D4": 155.8, "range": "28.5 kJ/mol, 16% of their mean size", "signs": "agree"}, "of_which_zero_point_kJ_mol": -4.6, "entropy_at_298_K_J_mol_K": -146.0, "parting": ["N–O 1.30 Å, order 1.16"], "forming": ["Ru–O 2.41 Å, order 0.37"], "other_bonds_between_the_two": ["Ru–N 2.42 Å, order 0.38"], "charge_on_the_first_reactants_atoms_e": 0.36, "spin_on_them": 0.95, "structure_Å": "Ru 0.00 0.00 0.00; F 0.23 -2.93 1.36; P -0.78 -1.80 1.05; F -1.88 -2.63 0.33; F -1.45 -1.67 2.45; F -2.02 2.56 -0.21; P -1.56 1.43 0.76; F -2.96 0.82 1.06; F -1.39 2.27 2.06; F 2.09 2.40 -0.84; P 1.06 1.38 -1.42; F 1.93 0.75 -2.53; F 0.22 2.35 -2.29; H 0.14 -1.07 -1.18; H -1.19 -0.09 -1.02; N 1.39 0.45 1.93; N 2.31 -0.02 1.37; O 2.35 -0.53 0.18"}, {"saddle_between": "an intermediate with both the old and the new bonds and the products' complex, by descents on the potential, whose saddle is like this one", "imaginary_mode_cm-1": "402i", "enthalpy_over_the_free_reactants_at_298_K_kJ_mol": {"ωB97M-V": 126.5, "PW6B95-D3(BJ)": 147.4, "PBE0-D3(BJ)": 142.0, "r²SCAN-D4": 117.7, "range": "29.7 kJ/mol, 22% of their mean size", "signs": "agree"}, "of_which_zero_point_kJ_mol": -9.4, "entropy_at_298_K_J_mol_K": -136.6, "parting": ["N–O 1.47 Å, order 0.82"], "forming": ["Ru–O 2.02 Å, order 0.71"], "charge_on_the_first_reactants_atoms_e": 0.33, "spin_on_them": 0.93, "structure_Å": "Ru 0.00 0.00 0.00; F -1.03 -1.85 2.59; P -0.66 -1.85 1.08; F 0.41 -2.98 1.12; F -1.84 -2.68 0.51; F 0.11 1.98 2.68; P 0.90 0.97 1.79; F 1.43 0.03 2.92; F 2.19 1.81 1.56; F 0.18 1.42 -2.93; P 0.80 1.45 -1.51; F 0.72 2.98 -1.23; F 2.30 1.35 -1.88; H 1.51 -0.52 0.24; H 0.45 -1.11 -1.07; N -3.04 -0.11 1.24; N -3.00 0.55 0.31; O -1.77 0.88 -0.42"}]}], "rates": {"whole_spin": "singlet", "°C": [100, 200, 300, 400], "log10_rate_constant_cm3_per_molecule_and_s": {"ωB97M-V": [-29.4, -26.0, -23.7, -22.0], "PW6B95-D3(BJ)": [-32.0, -28.0, -25.3, -23.4], "PBE0-D3(BJ)": [-33.2, -29.0, -26.1, -24.1], "r²SCAN-D4": [-28.6, -25.3, -23.1, -21.6], "range": [4.6, 3.7, 3.0, 2.5]}, "ωB97M-V_log10_chance_per_collision": [-20.0, -16.6, -14.3, -12.7], "ωB97M-V_limited_at_300_°C_by": "a saddle", "ωB97M-V_tunnelling_factor_at_the_highest_saddle": [1.4, 1.3, 1.2, 1.1]}, "doubts": ["N2O's saddles are easily missed. In 49 such reactions of carbonyls, half as many tries again raised three rates (6%) by two to six powers of ten, so a far faster path may exist.", "Some of these results are doubtful; see the notes after them."], "notes_on_the_results": {"caution": ["No singlet minimum was found for RuH2(O)(PF3)3. In ωB97X-D3(BJ) every such start rearranged, the best to a form at least 219 kJ/mol lower, in which a new P–O bond has formed. So the values below are for a high-lying triplet, and not for what the pair would really form."], "doubts": ["In ωB97X-D3(BJ) RuH2(O)(PF3)3 has a singlet form at least 219 kJ/mol lower, in which a new P–O bond has formed, so it may not last.", "The rate is the singlet path's, which the products in their lowest spins can reach only by a change of spin. That crossing wasn't calculated, and can make it far slower, unless they can first form in that spin at little cost."]}, "run_times": ["search over shapes, conformers and spins, with the learned potential OrbMol-v2, 4 runs (2 to 16 atoms): 12 to 51 s each on 4 vCPUs (AMD EPYC, Intel Xeon).", "ωB97X-D3(BJ) relaxations and vibrations, and single points in four functionals, in PySCF, 2 runs (15 to 16 atoms): 2,512 to 8,893 s each on 32 vCPUs (AMD EPYC).", "ωB97X-D3(BJ) relaxations and vibrations, and single points in four functionals, in PySCF, 2 runs (2 to 3 atoms): 9 to 39 s each on 4 vCPUs (AMD EPYC).", "search for a reaction's path, with the learned potential OrbMol-v2, 6 runs (18 atoms): 780 to 1,265 s each on 16 vCPUs (AMD EPYC, Intel Xeon).", "ωB97X-D3(BJ) saddle search and vibrations, and single points in four functionals, in PySCF, 4 runs (18 atoms): 4,454 to 12,808 s each on 32 vCPUs (AMD EPYC).", "ωB97X-D3(BJ) relaxation of a complex, its vibrations, and single points in four functionals, in PySCF (18 atoms): 4,155 s on 32 vCPUs (AMD EPYC)."]}